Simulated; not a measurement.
{"formula": "Mo3MnB4", "space_group": "Pmm2", "property": "plasma frequency and Fermi velocity", "method": {"name": "r²SCAN", "program": "The DFT code and BoltzTraP2 26.3.1", "known_error": "In our tests on 28 metals, its plasma frequencies missed the measured ones by 13% in the median and were mostly too high, most of all in the magnets Fe and FeSn, at 1.7 and 2.6 times the measured."}, "notes": ["BoltzTraP2 interpolated the bands from 435 irreducible k-points. The sums over the Fermi surface are at 300 K, without spin–orbit coupling. The plasma frequency is Drude's, unscreened. All electrons are taken to have one mean free path λ, which isn't calculated. Correlations that make electrons heavier are left out.", "These are the figures of the magnetic order that is given, and can change much with that order.", "The remaining notes are on the crystal's structure and ground state.", "r²SCAN can give a metal moments that are too large, or that the real one lacks, and can choose the wrong order."], "caution": "The crystal's structure or ground state is in some doubt; see the notes after the results.", "structure": {"cell": {"a": 3.06, "b": 3.13, "c": 8.296}, "sites": [["Mo", "1a", 0, 0, 0], ["Mo", "1b", 0, 0.5, 0.49], ["Mo", "1c", 0.5, 0, 0.7039], ["Mn", "1d", 0.5, 0.5, 0.2111], ["B", "1a", 0, 0, 0.2794], ["B", "1b", 0, 0.5, 0.7934], ["B", "1c", 0.5, 0, 0.4008], ["B", "1d", 0.5, 0.5, 0.9174]], "relaxed_in": "r²SCAN", "starting_structure": "a guess, made by putting other elements into another crystal's structure, and relaxing or resizing it with learned potentials"}, "values": {"plasma_frequency_eV": 4.53, "rms_fermi_velocity_1e5_m_per_s": 5.03, "resistivity_times_mean_free_path_1e-16_ohm_m2": 12.9, "lowest_plasma_frequency_eV": 3.93, "highest_plasma_frequency_eV": 5.29, "resistivity_times_mean_free_path_along_best_axis_1e-16_ohm_m2": 8.96, "resistivity_times_mean_free_path_along_worst_axis_1e-16_ohm_m2": 17.1, "spin_polarisation_of_current_percent": -14}, "ground_state": {"method": "r²SCAN", "program": "dft", "energy_above_hull_meV_per_atom": 10, "magnetic_order": "ferromagnetic"}, "notes_on_the_results": {"notes": ["The plasma frequency is 5.29 eV along a, 4.26 along c and 3.93 along b, with a root mean square of 4.53.", "The resistivity times λ is 8.96 × 10⁻¹⁶ Ω m² along a, 15.8 along c and 17.1 along b, with a harmonic mean of 12.9.", "The mean plasma frequency is 2.97 eV for the majority spin and 3.42 eV for the minority spin, which add in squares. In these sums the two spins have 0.15 and 0.16 states per eV and atom, with root-mean-square velocities of 4.73 and 5.30 × 10⁵ m/s. With one relaxation time, the current's spin polarisation is 14%, in favour of the minority spin.", "The remaining notes are on the crystal's structure and ground state.", "Learned potentials relaxed some other structures of this formula and put them higher, and DFT didn't calculate them, so one may still be lower."]}, "run_times": {"this_property": ["r²SCAN single point with band energies, 3 runs (8 atoms, 1,024 k-points, spin-polarised): from 16 s (bands at 168 k-points) to 27 s (bands at 320 k-points) on 16 vCPUs (AMD EPYC), summing to 63 s.", "BoltzTraP2, band interpolation and Boltzmann transport, 2 runs (8 atoms, 10 bands): 10 s (168 irreducible k-points) and 10 s (435 irreducible k-points) on 4 vCPUs (Intel Xeon).", "Together these used 18 vCPU-minutes."]}}